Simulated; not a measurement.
{"material": "amorphous Si₈₈Mg₆Sr₆ oxide", "family": "silicate, aluminate and oxynitride glasses", "design": {"Al": 0, "Mg": 6, "Sr": 6, "La": 0, "Y": 0, "Sc": 0, "Ta": 0, "Ti": 0, "nitrogen": 0}, "nominal_atomic_percent": {"Si": 30.56, "Mg": 2.08, "Sr": 2.08, "O": 65.28}, "method": "One small cell of this glass, which a learned potential quenched from the melt. r²SCAN in the DFT code relaxed the atoms without spin, in a cell whose volume the potential had set, and HSE06 was run on the result. A gap lies between a cell's highest filled and lowest empty levels at Γ, so tail and defect states count. The formation energy is from the elements' crystals and O₂ and N₂ molecules, with no correction. The quench is many orders of magnitude faster than any real melt's, and the glass has no hydrogen or pores, so a deposited film may be denser or lighter. This composition may crystallise or unmix when it is really melted.", "check_against_measurements": "None of these values has been checked against measurements.", "atoms_in_the_cell": {"Mg": 2, "O": 52, "Si": 24, "Sr": 2}, "shows_crystalline_order": false, "formation_energy_ev_per_atom": -2.965, "r2scan_gap_ev": 4.376, "hse06_gap_ev": 5.433, "relaxation": {"converged": true, "steps": 10, "energy_change_ev": -0.123, "largest_force_left_ev_per_angstrom": 0.054}, "structure_from_the_learned_potential": {"cubic_cell_side_angstrom": 10.622, "positions_angstrom": {"Mg": [[9.548, 10.616, 6.32], [9.898, 1.329, 3.135]], "O": [[10.521, 1.4, 1.362], [8.578, 3.694, 7.647], [0.853, 4.951, 8.877], [7.189, 5.649, 8.629], [7.712, 0.377, 5.688], [0.037, 7.161, 9.958], [10.345, 6.704, 2.046], [6.275, 4.404, 6.445], [1.155, 8.709, 1.122], [2.058, 1.864, 5.99], [2.61, 3.53, 7.816], [8.131, 5.733, 3.274], [5.32, 5.815, 3.099], [1.525, 2.659, 10.093], [9.064, 2.409, 4.62], [9.803, 1.455, 7.67], [5.267, 0.539, 9.638], [1.177, 2.689, 3.731], [9.089, 8.576, 0.832], [3.205, 4.708, 10.166], [0.033, 4.916, 3.854], [6.885, 7.625, 2.099], [3.443, 9.176, 2.37], [5.661, 5.536, 0.162], [3.453, 7.834, 0.095], [5.237, 0.432, 2.691], [8.937, 8.717, 6.662], [6.929, 7.794, 10.128], [3.951, 9.217, 8.499], [9.589, 2.921, 9.989], [6.4, 2.473, 4.641], [7.433, 1.78, 9.011], [0.503, 3.943, 1.447], [5.232, 3.137, 9.828], [4.914, 6.873, 8.664], [4.327, 3.942, 4.561], [2.918, 10.377, 0.015], [0.315, 0.401, 4.653], [0.072, 6.801, 7.22], [6.974, 9.967, 1.022], [4.48, 3.792, 1.738], [6.695, 7.387, 4.778], [8.495, 5.917, 6.378], [2.273, 7.148, 8.464], [4.512, 9.637, 4.855], [2.561, 4.917, 2.99], [4.632, 2.34, 6.599], [2.873, 0.723, 3.676], [7.821, 0.862, 3.07], [6.634, 1.844, 0.932], [3.069, 1.001, 8.269], [9.904, 7.238, 4.666]], "Si": [[6.638, 0.597, 1.955], [8.896, 2.371, 8.618], [3.144, 2.149, 7.164], [7.481, 8.461, 0.886], [6.173, 1.83, 10.001], [3.617, 7.737, 9.097], [0.183, 2.647, 0.438], [4.639, 4.278, 0.197], [0.774, 6.562, 8.653], [4.195, 4.654, 3.103], [7.578, 4.926, 7.257], [2.068, 3.948, 9.296], [9.685, 6.188, 3.441], [6.196, 6.463, 9.583], [7.709, 1.554, 4.615], [4.058, 10.226, 3.478], [3.794, 0.012, 9.294], [1.138, 4.128, 2.921], [2.728, 9.04, 0.95], [9.446, 7.266, 6.245], [1.653, 1.288, 4.514], [6.721, 6.65, 3.395], [10.486, 7.78, 0.837], [5.422, 3.324, 5.575]], "Sr": [[10.565, 3.581, 6.119], [6.277, 9.07, 6.251]]}}, "structure_relaxed_by_dft": {"cubic_cell_side_angstrom": 10.622, "positions_angstrom": {"Mg": [[9.558, 0.006, 6.325], [9.878, 1.266, 3.084]], "O": [[10.531, 1.381, 1.329], [8.613, 3.752, 7.632], [0.94, 4.947, 8.903], [7.087, 5.568, 8.648], [7.747, 0.435, 5.694], [0.061, 7.115, 10.015], [10.314, 6.792, 2.087], [6.303, 4.348, 6.399], [1.102, 8.798, 1.115], [2.08, 1.901, 5.987], [2.731, 3.501, 7.878], [8.149, 5.742, 3.349], [5.344, 5.798, 3.174], [1.527, 2.626, 10.072], [9.025, 2.448, 4.48], [9.815, 1.519, 7.624], [5.284, 0.554, 9.592], [1.201, 2.734, 3.735], [9.069, 8.607, 0.771], [3.227, 4.659, 10.249], [0.064, 4.945, 3.816], [6.921, 7.559, 2.074], [3.396, 9.193, 2.391], [5.662, 5.519, 0.238], [3.372, 7.845, 0.119], [5.189, 0.458, 2.611], [8.977, 8.752, 6.685], [6.917, 7.746, 10.097], [3.99, 9.187, 8.539], [9.596, 2.927, 9.982], [6.359, 2.43, 4.566], [7.438, 1.83, 8.95], [0.556, 3.927, 1.425], [5.259, 3.13, 9.871], [4.836, 6.804, 8.735], [4.295, 3.914, 4.59], [2.942, 10.395, 0.019], [0.307, 0.483, 4.676], [10.62, 6.746, 7.292], [6.895, 9.903, 0.989], [4.529, 3.752, 1.798], [6.699, 7.482, 4.748], [8.382, 6.009, 6.415], [2.231, 7.208, 8.45], [4.525, 9.726, 4.838], [2.597, 4.935, 2.973], [4.671, 2.282, 6.591], [2.851, 0.759, 3.646], [7.796, 0.767, 3.056], [6.71, 1.794, 0.893], [3.064, 0.933, 8.222], [9.926, 7.215, 4.732]], "Si": [[6.62, 0.553, 1.927], [8.915, 2.415, 8.596], [3.176, 2.124, 7.163], [7.464, 8.417, 0.857], [6.207, 1.822, 9.982], [3.58, 7.731, 9.136], [0.197, 2.63, 0.424], [4.669, 4.244, 0.264], [0.774, 6.547, 8.684], [4.22, 4.647, 3.138], [7.547, 4.929, 7.256], [2.122, 3.92, 9.323], [9.692, 6.216, 3.474], [6.143, 6.419, 9.615], [7.703, 1.548, 4.565], [4.044, 10.268, 3.461], [3.806, 10.618, 9.291], [1.171, 4.148, 2.901], [2.692, 9.077, 0.965], [9.421, 7.284, 6.289], [1.663, 1.334, 4.505], [6.74, 6.661, 3.424], [10.469, 7.818, 0.842], [5.429, 3.274, 5.552]], "Sr": [[10.511, 3.521, 6.021], [6.27, 9.151, 6.237]]}}, "run_times": ["a learned potential's quench at 7 K/ps in LAMMPS, 4 melts to a run, 4 runs (398 to 400 atoms): 3,316 to 4,200 s each on 4 vCPUs (AMD EPYC).", "a learned potential's quench of 6 small cells in LAMMPS (80 atoms): 248 s on 4 vCPUs (AMD EPYC).", "r²SCAN relaxation, 6 runs (80 to 81 atoms): 29 to 106 s each on 16 vCPUs (AMD EPYC, Intel Xeon).", "r²SCAN single point, 6 runs (80 to 81 atoms): 6 to 16 s each on 16 vCPUs (AMD EPYC, Intel Xeon).", "HSE06 single point, 6 runs (80 to 81 atoms): 19 to 41 s each on 16 vCPUs (Intel Xeon)."]}